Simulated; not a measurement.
{"formula": "Co2MnS4", "space_group": "Fd-3m", "property": "orbital make-up of the electronic states", "method": {"name": "r²SCAN, with Löwdin's projections of the states", "program": "our DFT code", "known_error": "In our tests on 61 crystals, our DFT code and VASP agreed within 0.05 eV on a centre and 1 point on a share nine times in ten, but another choice of orbitals often changes a share by 10 to 60% of itself, and typically moves a centre by 0.1 eV, or by 0.3 for an early metal's d and 0.7 for a metal's p."}, "notes": ["Our DFT code projects the states on free atoms' orbitals, made orthogonal by Löwdin's method, and our own script averages over energy, so counts and shares are approximate.", "A shell's centre is the mean energy of the middle 80% of its filled states, over all its element's atoms, and its marks are the means around their 10% and 90% points. Its count includes its share of the bonds, so a formally empty shell has one too.", "Energies are from the valence-band top, and states are counted down to −12 eV, or −17 for S 3p. A shell may have gaps between its marks, so its centre is a mean and needn't be a level. Weight in a distant band can pull a mark far out, and the centre too.", "The shares of the highest filled and the lowest empty state are means over any states that are degenerate with them. Those within 0.3 eV can differ, since a flatter band nearby can outweigh that state.", "The rest of the states lies in shells that aren't named, such as most elements' outer s, or in no orbital, as between the atoms. Most metals' empty p shells aren't projected on, so their neighbours' counts and shares take in part of that weight.", "The remaining notes are on the crystal's structure and ground state.", "r²SCAN can choose the wrong magnetic order, or give one to a crystal that really has none."], "caution": "The crystal's structure or ground state is in some doubt; see the notes after the results.", "values": {"filled_shells": {"Co 3d": {"electrons_per_atom": 7.6, "centre_eV": -1.51, "lower_mark_eV": -4.0, "upper_mark_eV": -0.4}, "Mn 3d": {"electrons_per_atom": 5.3, "centre_eV": -2.66, "lower_mark_eV": -4.5, "upper_mark_eV": -0.8}, "S 3p": {"electrons_per_atom": 4.6, "centre_eV": -3.59, "lower_mark_eV": -5.8, "upper_mark_eV": -0.8}}, "shares_within_0.3_eV_of_the_valence_band_top_percent": {"Co 3d": 42, "S 3p": 40, "Mn 3d": 14, "the rest": 4}, "shares_within_0.3_eV_of_the_conduction_band_bottom_percent": {"Co 3d": 51, "S 3p": 25, "Mn 3d": 13, "the rest": 12}, "shares_of_the_highest_filled_state_percent": {"Co 3d": 57, "S 3p": 33, "Mn 3d": 7, "the rest": 3}, "shares_of_the_lowest_empty_state_percent": {"Co 3d": 56, "S 3p": 20, "Mn 3d": 10, "the rest": 13}}, "structure": {"origin_choice": 2, "cell": {"a": 9.64}, "sites": [["Co", "16c", 0, 0, 0], ["Mn", "8b", 0.375, 0.375, 0.375], ["S", "32e", 0.2347, 0.2347, 0.2347]], "relaxed_in": "r²SCAN", "starting_structure": "a guess, made by putting other elements into another crystal's structure, and relaxing or resizing it with learned potentials"}, "ground_state": {"method": "r²SCAN", "program": "our DFT code", "energy_above_hull_meV_per_atom": 11, "magnetic_order": "antiferromagnetic"}, "notes_on_the_results": {"notes": ["The remaining notes are on the crystal's structure and ground state.", "Without a U, the gap in r²SCAN of a compound with moments on an open d shell can be several times too narrow."]}, "run_times": {"this_property": ["Our DFT code, r²SCAN single point with density of states (14 atoms, 5×5×5 k-mesh, 10×10×10 k-mesh for the density of states, spin-polarised): 33 s on 16 vCPUs (AMD EPYC)."]}}